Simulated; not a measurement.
{"series": "B at the Σ17 (530)[001] symmetric tilt boundary of bcc metals", "what_changes": "the host", "about": "These values are gathered from the members' own records, and the series may have further members that aren't given here. A pair of members is compared in the methods that have both. The methods disagree on it if two put it in opposite orders, each by more than any stated margin, and it's otherwise too close to tell if one is within that margin. Signs are counted likewise. A percentage is null where the mean size is within the margin. Agreement between methods doesn't show that they're right.", "quantities": [{"quantity": "segregation energy, in eV: the guest's lowest form at the boundary less its lowest in the bulk, so negative where it's bound", "methods_and_checks": ["r²SCAN relaxations, from a learned potential's search, with the other methods as single points on those structures, scaled to their own lattices. They're at 0 K, with one guest in a small periodic cell. In our tests on 14 cases in metals, twice the area moved the lowest segregation energy by 0.04 eV on average (6% of the mean size, and at most 0.20 eV), and the change in the work of separation by 0.05 eV on average (5% of the mean size, and at most 0.39 eV). Harder searches on other potentials found a form over 0.05 eV lower, in the bulk or at the boundary, in none of 40 random cases, and on the faces in 1 of 40. This sort missed its lab check, of segregation energies in metals. Differences between guests' enthalpies in one metal were off by 0.43 eV, or 139% of their measured size. The median of three of our higher-energy boundaries stood for a polycrystal. Ours is the lowest site's energy at 0 K, while a measurement is made hot, and averages over many sites."], "members": [{"member": "Mo", "r²SCAN": -3.23, "PBEsol": -3.19, "RPBE": -2.95}, {"member": "W", "r²SCAN": -3.97, "PBEsol": -3.86, "RPBE": -3.6}], "agreement": {"margin": 0.05, "all methods": {"on_each_member's_sign": {"agree": 2, "disagree": 0}, "on_each_pair's_order": {"agree": 1, "disagree": 0}}, "PBEsol against r²SCAN": {"on_each_member's_sign": {"agree": 2, "disagree": 0}, "on_each_pair's_order": {"agree": 1, "disagree": 0}, "mean_difference": 0.075, "mean_absolute_difference_as_percent_of_the_mean_size": 2.1, "mean_absolute_difference_in_changes_between_members_as_percent_of_their_mean_size": 9.5}, "RPBE against r²SCAN": {"on_each_member's_sign": {"agree": 2, "disagree": 0}, "on_each_pair's_order": {"agree": 1, "disagree": 0}, "mean_difference": 0.325, "mean_absolute_difference_as_percent_of_the_mean_size": 9.0, "mean_absolute_difference_in_changes_between_members_as_percent_of_their_mean_size": 12.2}}}, {"quantity": "change in the ideal work of separation, in eV for each guest, when the boundary is parted into two free faces, with the guest in its lowest form on or just under either face", "methods_and_checks": ["r²SCAN relaxations, from a learned potential's search, with the other methods as single points on those structures, scaled to their own lattices. They're at 0 K, with one guest in a small periodic cell. In our tests on 14 cases in metals, twice the area moved the lowest segregation energy by 0.04 eV on average (6% of the mean size, and at most 0.20 eV), and the change in the work of separation by 0.05 eV on average (5% of the mean size, and at most 0.39 eV). Harder searches on other potentials found a form over 0.05 eV lower, in the bulk or at the boundary, in none of 40 random cases, and on the faces in 1 of 40. This sort passed its lab check, of the sign of a guest's effect on cohesion in metals. Most of those measurements are loose, and the size of the change is unchecked."], "members": [{"member": "Mo", "r²SCAN": 0.17, "PBEsol": 0.23, "RPBE": 0.21}, {"member": "W", "r²SCAN": -0.05, "PBEsol": 0.03, "RPBE": -0.01}], "agreement": {"margin": 0.05, "all methods": {"on_each_member's_sign": {"agree": 1, "disagree": 0, "too_close_to_tell": 1}, "on_each_pair's_order": {"agree": 1, "disagree": 0}}, "PBEsol against r²SCAN": {"on_each_member's_sign": {"agree": 1, "disagree": 0, "too_close_to_tell": 1}, "on_each_pair's_order": {"agree": 1, "disagree": 0}, "mean_difference": 0.07, "mean_absolute_difference_as_percent_of_the_mean_size": 63.6, "mean_absolute_difference_in_changes_between_members_as_percent_of_their_mean_size": 9.1}, "RPBE against r²SCAN": {"on_each_member's_sign": {"agree": 1, "disagree": 0, "too_close_to_tell": 1}, "on_each_pair's_order": {"agree": 1, "disagree": 0}, "mean_difference": 0.04, "mean_absolute_difference_as_percent_of_the_mean_size": 36.4, "mean_absolute_difference_in_changes_between_members_as_percent_of_their_mean_size": 0.0}}}]}